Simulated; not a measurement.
{"material": "P-4m2 HgCdTe₂(001) [zincblende (100)] on Pnnm RuAs₂(101)", "family": "junctions of semiconductors and insulators", "design": {"substrate": "RuAs2", "film": "HgCdTe2", "fit": 1}, "method": "One abrupt interface between two stoichiometric slabs in vacuum, at 0 K, with the film strained to the substrate. Indices are on the axes of each space group's standard setting. Each crystal was relaxed beforehand in r²SCAN+rVV10 in VASP. The learned potential PET-MAD ranked its faces and endings, and with D3 chose the arrangement, and but for magnetic metals and some other magnets set the film's thinning and inner displacements and each slab's far face, which DFT holds as they are. r²SCAN+rVV10 in our DFT code (PAW, 480 eV, dipole correction) relaxed up to 6 Å on each side of the interface, and the same atoms of each slab alone, for up to three pairs of endings. The values are those of the pair with the highest work of separation less the cost of its two cuts, which is the potential's less what the bare slabs gain in DFT. Band edges are those of the unstrained bulk crystals in HSE06, plus any spin–orbit shift from r²SCAN in VASP, lined up by the atoms' potentials in each slab's middle, and followed to the interface along any field there.", "check_against_measurements": {"summary": "The valence offsets were compared with published measurements on 103 pairs, whatever face was measured, and the conduction offsets on 40, many of them derived from measured gaps. They were 0.91 and 0.93 eV off (root mean square). Half of the valence offsets were within 0.38 eV, but 19 missed by over 1 eV, and the worst by 3.9 eV. Sorted afterwards, those with a face that is said to be made neutral by a partly filled plane, or with a warning of a field, did no better than predicting no change, and those with a gap of over 6 eV were about 1.2 eV off. The work and the dipole are unchecked. About a fifth of the library was added after this comparison: most of its magnets, ordered alloys and semimetals, every crystal of over 24 atoms, and those with Pr, Nd or a noble gas.", "properties": {"valence offset": {"bar": "missed, with a mean error in a change of 0.92 eV, against a bar of 0.35 and 1.76 for predicting no change", "least_change_taken_as_resolved": "0.95 eV"}, "conduction offset": {"bar": "missed, with a mean error in a change of 0.70 eV, against a bar of 0.35 and 1.42 for predicting no change", "least_change_taken_as_resolved": "0.95 eV"}}}, "warnings": ["Spin–orbit coupling may close or invert HgCdTe₂'s gap, which these edges don't allow for, so they may be out by a few tenths of an eV.", "Under this face, HgCdTe₂'s ordered cell has planes with unlike shares of Hg and Cd, where a random alloy's are alike. So its bare levels and the values belong to this ordering and ending, and needn't be the alloy's.", "HgCdTe₂ is a small ordered cell, which stands for a crystal whose mixed atoms are usually disordered. Its gap and band edges may differ from a random one's by a few tenths of an eV.", "Nothing tests how far the two crystals would react in time, or whether this interface could be grown. Other faces, endings or oxygen contents can give very different values."], "caution": "Some of these results are doubtful; see the notes after them.", "substrate": {"formula": "RuAs2", "space_group": "Pnnm", "lattice_lengths_A": [5.427, 6.193, 2.992], "face": "(101)", "cells_in_the_ending": 1, "outer_planes_before_relaxing": "As₂, Ru₂ at 0.4 Å, As₂ at 0.9 Å, As₂ at 2.6 Å", "on_the_relaxed_bare_face": "each element's outermost atom lies at a depth of 0.0 Å for As and 0.4 Å for Ru", "hse06_gap_eV": 1.0, "r2scan_rvv10_gap_without_spin_orbit_coupling_eV": 0.62, "spin_orbit_coupling_included": true, "bare_ionisation_energy_eV": 5.31, "bare_electron_affinity_eV": 4.32}, "film": {"formula": "HgCdTe2", "space_group": "P-4m2", "lattice_lengths_A": [4.609, 4.609, 6.555], "face": "(001)", "cells_in_the_ending": 2, "outer_planes_before_relaxing": "Hg, Te₂ at 1.6 Å", "on_the_relaxed_bare_face": "each element's outermost atom lies at a depth of 0.0 Å for Hg, 0.1 Å for Te and 1.9 Å for Cd", "note": "The lattice lengths are the unstrained crystal's, and the bare levels the strained film's.", "hse06_gap_eV": 0.43, "r2scan_rvv10_gap_without_spin_orbit_coupling_eV": 0.29, "spin_orbit_coupling_included": true, "bare_ionisation_energy_eV": 4.96, "bare_electron_affinity_eV": 4.53}, "fit": "2 cells of HgCdTe₂(001) on 1 of RuAs₂(101), with [110] along [010], in 38.4 Å² and 86 atoms; the film is strained by −4.9% and −5.0% in the plane and +6.8% along its normal", "values": {"valence_offset_eV": 0.0, "conduction_offset_eV": -0.56, "work_of_separation_J_per_m2": 0.9, "shortest_distance_across_A": 2.64, "interface_dipole_eV": -0.35, "alignment": "between types I and II, as the two valence edges are nearly level"}, "standard_errors": {"valence_offset_eV": 0.2, "conduction_offset_eV": 0.2, "interface_dipole_eV": 0.2}, "definitions": {"valence_offset_eV": "The film's valence edge less the substrate's.", "conduction_offset_eV": "The film's conduction edge less the substrate's.", "work_of_separation_J_per_m2": "The energy to part the interface into two relaxed slabs, with the film still strained.", "shortest_distance_across_A": "The shortest distance between an atom of the substrate and one of the film.", "interface_dipole_eV": "How far joining raises the film's levels against the substrate's, from where a common vacuum level puts them.", "standard_errors": "Rough allowances for tied endings, a field in a slab, charge in r²SCAN's bands or a semimetal's gap on the k-mesh. They aren't statistical, and leave out the method's own error."}, "search": ["the learned potential PET-MAD, with D3's dispersion, relaxed 32 placings, and has a work of separation of 0.98 J/m² for this one", "RuAs₂ ends, before relaxing and in one cell of its face, in As₂, Ru₂ at 0.4 Å, As₂ at 0.9 Å, As₂ at 2.6 Å", "HgCdTe₂(001) is made neutral by a partly filled outer plane, and ends, before relaxing and in 2 cells of its face, in Hg, Te₂ at 1.6 Å", "HgCdTe₂'s indices are on its ordered cell's axes, and its (001) is the (100) face of its parent zincblende"], "other_endings": [], "bonding": "shortest distance across 2.64 Å (Hg–As, the film's atom first); contacts within 1.17 times their covalent radii and 0.7 Å of both atoms' shortest: Hg–As 2.6 per nm² at 2.64 Å, Te–Ru 5.2 per nm² at 2.76 Å", "structure": {"cell_A": [[6.193, 0.0, 0.0], [0.0, 6.197, 0.0], [0.0, 0.0, 64.0]], "symbols": "As As Ru Ru As As As As Ru Ru As As As As Ru Ru As As As As Ru Ru As As As As Ru Ru As As As As Ru Ru As As As As Ru Ru As As As As Ru Ru As As As As Ru Ru As As Hg Te Te Cd Cd Te Te Hg Hg Te Te Cd Cd Te Te Hg Hg Te Te Cd Cd Te Te Hg Hg Te Te Cd Cd Te Te Hg", "substrate_atoms": 54, "positions_from_the_learned_potential_A": [[2.25, 4.58, 7.68], [0.85, 1.48, 7.69], [0.07, 5.45, 8.16], [3.03, 2.35, 8.16], [3.94, 0.09, 8.27], [5.35, 3.19, 8.27], [2.27, 3.12, 10.25], [0.83, 0.02, 10.25], [6.18, 3.92, 10.68], [3.11, 0.82, 10.67], [3.94, 4.77, 11.08], [5.35, 1.67, 11.08], [2.27, 1.66, 12.83], [0.83, 4.76, 12.83], [0.0, 2.47, 13.27], [3.1, 5.57, 13.27], [3.92, 3.28, 13.72], [5.37, 0.18, 13.72], [2.27, 0.21, 15.45], [0.83, 3.31, 15.45], [0.0, 1.02, 15.89], [3.1, 4.12, 15.89], [3.92, 1.83, 16.34], [5.37, 4.93, 16.34], [2.27, 4.97, 18.07], [0.83, 1.87, 18.07], [0.0, 5.78, 18.51], [3.1, 2.68, 18.51], [3.92, 0.39, 18.96], [5.37, 3.49, 18.96], [2.27, 3.52, 20.69], [0.83, 0.42, 20.69], [0.0, 4.33, 21.13], [3.1, 1.23, 21.13], [3.92, 5.14, 21.58], [5.37, 2.04, 21.58], [2.27, 2.08, 23.31], [0.83, 5.18, 23.31], [0.0, 2.89, 23.75], [3.1, 5.99, 23.75], [3.92, 3.7, 24.2], [5.37, 0.6, 24.2], [2.26, 0.62, 25.93], [0.84, 3.71, 25.92], [0.01, 1.44, 26.37], [3.08, 4.54, 26.36], [3.91, 2.25, 26.81], [5.38, 5.34, 26.81], [2.25, 5.37, 28.58], [0.85, 2.29, 28.57], [6.19, 0.05, 28.95], [3.14, 3.13, 28.95], [3.9, 0.82, 29.34], [5.38, 3.96, 29.23], [1.51, 1.93, 56.32], [5.86, 3.79, 56.17], [3.37, 0.09, 56.19], [1.53, 5.04, 54.39], [4.62, 1.93, 54.38], [3.06, 3.47, 52.64], [6.18, 0.39, 52.64], [1.52, 1.94, 50.88], [4.62, 5.04, 50.88], [6.16, 3.49, 49.13], [3.07, 0.39, 49.13], [1.52, 5.04, 47.38], [4.62, 1.94, 47.38], [3.07, 3.49, 45.64], [6.16, 0.39, 45.64], [1.52, 1.94, 43.88], [4.62, 5.04, 43.88], [6.16, 3.49, 42.12], [3.07, 0.39, 42.12], [1.52, 5.04, 40.38], [4.62, 1.94, 40.38], [3.07, 3.49, 38.64], [6.16, 0.39, 38.64], [1.52, 1.94, 36.88], [4.62, 5.04, 36.88], [6.11, 3.45, 35.11], [3.12, 0.43, 35.1], [1.36, 5.13, 33.48], [4.62, 2.03, 33.22], [2.64, 3.25, 31.64], [0.44, 0.74, 31.58], [3.92, 5.73, 31.7]], "relaxed_positions_A": [[2.25, 4.58, 7.68], [0.85, 1.48, 7.69], [0.07, 5.45, 8.16], [3.03, 2.35, 8.16], [3.94, 0.09, 8.27], [5.35, 3.19, 8.27], [2.27, 3.12, 10.25], [0.83, 0.02, 10.25], [6.18, 3.92, 10.68], [3.11, 0.82, 10.67], [3.94, 4.77, 11.08], [5.35, 1.67, 11.08], [2.27, 1.66, 12.83], [0.83, 4.76, 12.83], [0.0, 2.47, 13.27], [3.1, 5.57, 13.27], [3.92, 3.28, 13.72], [5.37, 0.18, 13.72], [2.27, 0.21, 15.45], [0.83, 3.31, 15.45], [0.0, 1.02, 15.89], [3.1, 4.12, 15.89], [3.92, 1.83, 16.34], [5.37, 4.93, 16.34], [2.27, 4.97, 18.07], [0.83, 1.87, 18.07], [0.0, 5.78, 18.51], [3.1, 2.68, 18.51], [3.92, 0.39, 18.96], [5.37, 3.49, 18.96], [2.27, 3.52, 20.69], [0.83, 0.42, 20.69], [0.0, 4.33, 21.13], [3.1, 1.23, 21.13], [3.92, 5.14, 21.58], [5.37, 2.04, 21.58], [2.27, 2.08, 23.31], [0.83, 5.18, 23.31], [0.0, 2.89, 23.75], [3.1, 5.99, 23.75], [3.92, 3.7, 24.2], [5.37, 0.6, 24.2], [2.26, 0.61, 25.93], [0.83, 3.71, 25.92], [-0.0, 1.43, 26.38], [3.08, 4.53, 26.36], [3.91, 2.23, 26.81], [5.36, 5.34, 26.8], [2.27, 5.37, 28.59], [0.87, 2.26, 28.58], [6.19, 0.03, 28.96], [3.15, 3.13, 28.94], [3.9, 0.81, 29.37], [5.37, 3.96, 29.21], [1.48, 1.93, 56.3], [5.83, 3.78, 56.15], [3.34, 0.08, 56.17], [1.5, 5.03, 54.37], [4.59, 1.92, 54.37], [3.03, 3.46, 52.62], [6.15, 0.38, 52.62], [1.49, 1.93, 50.87], [4.58, 5.03, 50.87], [6.13, 3.48, 49.11], [3.04, 0.38, 49.11], [1.49, 5.03, 47.36], [4.58, 1.93, 47.36], [3.04, 3.48, 45.62], [6.13, 0.38, 45.62], [1.49, 1.93, 43.86], [4.58, 5.03, 43.86], [6.13, 3.48, 42.11], [3.04, 0.38, 42.11], [1.49, 5.03, 40.36], [4.58, 1.93, 40.36], [3.04, 3.48, 38.62], [6.13, 0.38, 38.62], [1.49, 1.93, 36.86], [4.58, 5.03, 36.86], [6.07, 3.43, 35.12], [3.09, 0.43, 35.1], [1.32, 5.11, 33.48], [4.63, 2.01, 33.2], [2.69, 3.31, 31.66], [0.48, 0.77, 31.57], [3.92, 5.78, 31.7]], "largest_force_eV_per_A": 0.034}, "notes_on_the_results": {"warnings": ["The slab of RuAs₂ carries a field, by which its levels are put 0.25 eV lower at the interface than in its middle. The values are less sure for that.", "Alone, the slab of RuAs₂ has states deep in its gap, as a face that isn't fully reconstructed does. Its bare levels, the dipole and the work may therefore be far from a real surface's, and so may the line-up where the crystals hardly bond.", "HgCdTe₂'s bare levels, and so the dipole, are those of its partly filled plane, and may be far from a real surface's. So may the line-up, where the crystals hardly bond.", "In r²SCAN's narrower gaps the two crystals' bands overlap, so charge that passes between them may make the offsets too small.", "The joined cell has rearranged, moving an atom of Hg in HgCdTe₂ by 2.1 Å, and another search could end elsewhere.", "Alone, the slab of HgCdTe₂ has rearranged, moving an atom of Hg by 1.6 Å. Its bare levels are that slab's, and the work is measured against it."]}, "run_times": ["structure search with the learned potential PET-MAD and D3 (86 atoms): 123 s on 16 vCPUs (AMD EPYC).", "r²SCAN+rVV10 potentials and edges of a bulk crystal in our DFT code, 2 runs (4 to 6 atoms): 4 to 9 s each on 16 vCPUs (AMD EPYC).", "HSE06 band edges of a bulk crystal in our DFT code, 2 runs (4 to 6 atoms): 8 s each on 16 vCPUs (AMD EPYC).", "r²SCAN+rVV10 relaxation of a slab in our DFT code, 3 runs (32 to 86 atoms): 56 to 991 s each on 16 vCPUs (Intel Xeon).", "r²SCAN+rVV10 single point of a slab in our DFT code, 3 runs (32 to 86 atoms): 38 to 243 s each on 16 vCPUs (Intel Xeon)."]}